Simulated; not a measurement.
{"property": "nucleation of a metal on a surface: a small cluster, flat against heaped", "metal": "Cu", "atoms": 6, "substrate": "Ru(0001), with a quarter layer of O in hcp hollows (2×2)", "series": ["Cu clusters on Ru(0001), with a quarter layer of O in hcp hollows (2×2), by the number of atoms", "Clusters of 6 atoms on Ru(0001), with a quarter layer of O in hcp hollows (2×2), by the metal", "Clusters of 6 Cu atoms, by the substrate"], "slab": "The slab was cut from the bulk crystal, with 4 atomic layers. The lowest 2 are held at the bulk's places. Its cell has 68 atoms.", "method": "Plane-wave PAW DFT, with a dipole correction, a 3×3 k-mesh and 0.15 eV of Gaussian smearing, from which the energies are extrapolated to none. r²SCAN+rVV10 (cutoff 570 eV) chose the structures. RPBE (510 eV) and PBEsol (510 eV) relaxed those again wherever they give a value, with no wider search. All are on r²SCAN+rVV10's lattice. In the DFT code each final energy had a search for lower electronic states with collinear spins, which doesn't try every magnetic order. There is no spin–orbit, zero-point or thermal term, and no vibrations were calculated. The free atom is in each method's lowest state, which needn't be the real atom's.", "search": "The learned potentials PET-MAD-S v1.6.0 and PET-OMat-S v1.0.0 (with D3) and a third one relaxed 490 random, grown and altered starts, and any that split or came within 4.3 Å of its periodic image was dropped. r²SCAN+rVV10 at 450 eV on a 2×2 k-mesh shifted off Γ began to relax 25 of their low structures, and went on with 6, of which 3 had the full settings. A potential also chose some of the relaxations' steps, but every structure here ends on DFT's own forces (at most 0.06 eV/Å, or 0.08 in the other relaxed methods).", "definitions": "A cluster is heaped if an atom sits on top of others, or stands over 1.2 Å above one and clearly further from the slab, so an upright one counts. Any other is called flat, and can be tilted, puckered or even three-dimensional. Either may be a saddle. One under which a bond of the slab has parted counts apart, as reacted. Reactions, alloying and defects weren't searched for. But for their difference, the energies are of the lower of flat and heaped, and a positive binding is a gain.", "known_errors": "This method missed our own marks against measurements. In r²SCAN+rVV10, dimers' binding on metals had a median error of 47% (0.09 eV; always guessing the measured median gives 34%), too strong in 6 of 14, with the right sign in 10 of 11 changes over 0.1 eV. Lone atoms' binding, nearly all on metals, had a median error of 26% (0.53 eV; always guessing the measured median gives 15%), too strong in 21 of 26, with the right sign in 48 of 62 changes over 0.1 eV. Whether the flat cluster of six is the lower gave the observed wetting in 50 of 59 pairs, and wrongly said 'wets' in 9 and 'does not wet' in 0, while guessing that metals alone are wetted gets 50. No nitride, silica or passivated face was among these. A search of twice the effort from another seed, on 25 random pairs of this sort, ended over 0.1 eV lower for 8 of 129 structures and as much higher for 1 (by at most 1.2 eV, or 11% of that one's binding against free atoms). It found 6 forms that the first hadn't, and missed 3. With a denser mesh (and a metal one layer thicker) or a wider sheet, the binding per atom of 12 clusters of four against free atoms moved by at most 0.09 eV (2%). Heaped less flat moved by at most 0.11 eV (10% of its mean size), but for one case whose new search missed the lowest heap, by 2.0 eV.", "doubts": ["Some of these results are doubtful; see the notes after them."], "energies_eV": {"heaped less flat, for the whole cluster (positive if flat is lower)": {"r²SCAN+rVV10": 0.8}, "binding per atom, against lone adatoms": {"r²SCAN+rVV10": 0.45}, "binding of the last atom, against a lone adatom": {"r²SCAN+rVV10": 0.66}, "energy per atom over the bulk metal": {"r²SCAN+rVV10": 0.53}, "binding per atom, against free atoms": {"r²SCAN+rVV10": 3.61}, "binding against two clusters, of 4 and 2 atoms": {"r²SCAN+rVV10": 0.74}, "binding against two clusters, of 3 and 3 atoms": {"r²SCAN+rVV10": 0.43}}, "changes_of_form": ["In RPBE the flat cluster reacted with the surface.", "In PBEsol the flat cluster reacted with the surface."], "reacted_over_the_lowest_intact_in_r²SCAN+rVV10_eV": -0.18, "structures_in_r²SCAN+rVV10": {"surface_cell_ang": [[10.79, 0.0], [-5.39, 9.34]], "flat": {"shape": "planar", "raised_atoms": 0, "distances_between_neighbours_ang": [2.38, 2.39, 2.4, 2.45, 2.46, 2.48, 2.5, 2.5, 2.59], "each_atom's_nearest_in_the_slab_ang": ["O 2.03", "Ru 2.54, Ru 2.62, Ru 2.63", "O 1.99", "O 1.97", "O 2.06", "O 2.01"], "heights_over_the_clean_slab's_highest_atom_but_H_ang": [0.96, 0.93, 0.95, 0.9, 0.92, 0.93], "largest_move_of_a_slab_atom_but_H_ang": 0.85, "bader_charge_e": 1.27, "atoms'_Hirshfeld_moments_muB": [0.0, 0.0, 0.0, 0.0, 0.0, 0.0], "moment_of_the_cell_muB": 0.0, "work_function_eV": 4.37, "binding_within_the_cluster_lifted_off_and_frozen_eV": 10.95, "binding_of_that_frozen_cluster_to_the_slab_eV": 10.72, "distance_to_its_periodic_image_ang": 4.9, "atoms_from_its_middle_ang": ["Cu 0.03 -2.13 0.03", "Cu -1.24 0.03 0.00", "Cu 1.26 -0.06 0.02", "Cu -0.05 2.18 -0.03", "Cu -2.43 2.21 -0.01", "Cu 2.42 -2.22 0.00"], "nearest_slab_atoms_ang": ["O 1.85 1.80 -0.39", "O 3.98 -3.18 -0.84", "O -1.43 -3.25 -0.83", "O -4.18 1.50 -0.83", "Ru -1.39 3.02 -2.15", "Ru 1.27 -1.61 -2.16", "Ru -0.12 0.67 -2.19", "Ru 1.30 3.04 -2.07", "Ru -2.74 0.64 -2.07", "Ru -1.46 -1.58 -2.06", "Ru 2.64 0.73 -2.06", "Ru 3.99 -1.53 -2.06", "Ru 2.55 -4.03 -2.04", "Ru -4.11 3.13 -2.04", "Ru 0.01 -4.02 -2.04"]}, "heaped": {"shape": "three-dimensional", "raised_atoms": 1, "distances_between_neighbours_ang": [2.36, 2.36, 2.37, 2.39, 2.42, 2.43, 2.5, 2.51, 2.54, 2.58], "each_atom's_nearest_in_the_slab_ang": ["O 2.00", "O 2.00", "O 2.01", "Ru 2.54, Ru 2.57, Ru 2.62", "Ru 2.50, Ru 2.52, Ru 2.61", "O 3.90"], "heights_over_the_clean_slab's_highest_atom_but_H_ang": [1.03, 0.99, 0.95, 0.97, 0.93, 2.86], "largest_move_of_a_slab_atom_but_H_ang": 0.14, "bader_charge_e": 0.91, "atoms'_Hirshfeld_moments_muB": [0.0, 0.0, 0.0, 0.0, 0.0, 0.0], "moment_of_the_cell_muB": 0.0, "work_function_eV": 4.18, "binding_within_the_cluster_lifted_off_and_frozen_eV": 11.18, "binding_of_that_frozen_cluster_to_the_slab_eV": 9.68, "distance_to_its_periodic_image_ang": 5.7, "atoms_from_its_middle_ang": ["Cu -0.56 -0.60 -0.26", "Cu 0.62 1.52 -0.30", "Cu 1.83 -0.59 -0.34", "Cu -1.90 1.61 -0.32", "Cu 0.68 -2.81 -0.36", "Cu -0.67 0.88 1.57"], "nearest_slab_atoms_ang": ["O 0.74 3.30 -1.19", "O -2.10 -1.45 -1.20", "O 3.47 -1.39 -1.18", "Ru -0.62 -2.24 -2.42", "Ru 2.01 -2.25 -2.43", "Ru -2.02 0.21 -2.43", "Ru -0.72 2.46 -2.44", "Ru 0.69 0.14 -2.53", "Ru 0.69 -4.45 -2.39", "Ru -3.28 2.43 -2.39", "Ru 3.40 0.23 -2.41", "Ru 2.12 2.43 -2.40"]}, "reacted": {"shape": "planar", "distances_between_neighbours_ang": [2.4, 2.4, 2.42, 2.45, 2.45, 2.49, 2.5, 2.51, 2.55], "each_atom's_nearest_in_the_slab_ang": ["O 1.95", "Ru 2.57, Ru 2.63, Ru 2.65", "Ru 2.49, Ru 2.54, Ru 2.63", "Ru 2.53, Ru 2.55, Ru 2.64", "Ru 2.51, Ru 2.60, Ru 2.66", "Ru 2.48, Ru 2.60, Ru 2.63"], "heights_over_the_clean_slab's_highest_atom_but_H_ang": [0.98, 0.93, 0.85, 0.88, 0.89, 0.89], "slab_bonds_parted": {"O–Ru": 1}, "largest_move_of_a_slab_atom_but_H_ang": 1.71, "bader_charge_e": 0.7, "atoms'_Hirshfeld_moments_muB": [0.0, 0.0, 0.0, 0.0, 0.0, 0.0], "moment_of_the_cell_muB": 0.0, "work_function_eV": 4.43, "distance_to_its_periodic_image_ang": 4.9, "atoms_from_its_middle_ang": ["Cu -0.56 1.09 0.08", "Cu 0.55 -1.06 0.02", "Cu 0.70 3.25 -0.05", "Cu -1.85 -1.11 -0.03", "Cu 1.83 1.08 -0.01", "Cu -0.66 -3.25 -0.01"], "nearest_slab_atoms_ang": ["O -2.17 1.98 -0.60", "Ru -0.71 -1.94 -2.11", "Ru 1.99 2.70 -2.11", "Ru 0.68 0.35 -2.12", "Ru -0.78 2.74 -2.06", "Ru -2.12 0.43 -2.05", "Ru 0.59 -4.35 -2.01", "Ru 3.30 0.33 -2.03", "Ru 0.56 5.00 -2.01", "Ru -2.00 -4.35 -2.00", "Ru -3.42 -1.87 -2.01", "Ru 2.01 -1.90 -2.03", "O 2.06 -3.54 -0.86", "O -3.45 -3.52 -0.86", "O 4.71 1.15 -0.87"]}}, "lone_adatom": {"binding_against_the_free_atom_eV": {"r²SCAN+rVV10": 3.16, "RPBE": 2.31, "PBEsol": 3.16}, "in_r²SCAN+rVV10": {"each_atom's_nearest_in_the_slab_ang": ["Ru 2.50, Ru 2.50, Ru 2.51"], "heights_over_the_clean_slab's_highest_atom_but_H_ang": [0.88], "largest_move_of_a_slab_atom_but_H_ang": 0.05, "bader_charge_e": 0.19, "atoms'_Hirshfeld_moments_muB": [0.0], "moment_of_the_cell_muB": 0.0, "work_function_eV": 4.73}}, "free_atom's_unpaired_electrons": {"r²SCAN+rVV10": 1.0, "RPBE": 1.0, "PBEsol": 1.0}, "bulk_metal_cohesive_energy_eV": {"r²SCAN+rVV10": 4.14, "RPBE": 3.04, "PBEsol": 4.08}, "clean_slab_in_r²SCAN+rVV10": {"work_function_eV": 5.3}, "other_runs": "Those of the lone adatom, the clean slab and the other references are in this pair's record of two atoms, and each smaller cluster's in its own.", "notes_on_the_results": {"doubts": ["With 4, 5 and 6 Cu a reacted structure lies lower in r²SCAN+rVV10, so the intact ones that the energies use are only metastable.", "The clean slab is magnetic in r²SCAN+rVV10, which may be an artefact, and the energies there include whatever of that magnetism the metal quenches."]}, "run_times": ["relaxations with a learned potential, and not DFT, 5 runs (74 atoms): 1 to 22 s each on one shared H100.", "search for a cluster's structures on the learned potential PET-MAD-S v1.6.0 (74 atoms): 771 s on 8 vCPUs (AMD EPYC).", "search for a cluster's structures on the learned potential PET-OMat-S v1.0.0 (74 atoms): 396 s on 8 vCPUs (AMD EPYC).", "r²SCAN+rVV10 points of a first look at a cluster, in the DFT code, 12 runs (74 atoms): 78 to 165 s each on 8 vCPUs (AMD EPYC, Intel Xeon).", "r²SCAN+rVV10 points of a first look at a cluster (first steps chosen on PET-MAD-S v1.6.0, corrected to them), in the DFT code, 8 runs (74 atoms): 79 to 262 s each on 8 vCPUs (AMD EPYC, Intel Xeon).", "r²SCAN+rVV10 points of a first look at a cluster (first steps chosen on PET-OMat-S v1.0.0, corrected to them), in the DFT code, 5 runs (74 atoms): 84 to 266 s each on 8 vCPUs (AMD EPYC, Intel Xeon).", "r²SCAN+rVV10 points that relax a cluster, with the search for lower states (first steps chosen on PET-MAD-S v1.6.0, corrected to them), in the DFT code, 2 runs (74 atoms): 1,415 to 1,492 s each on 16 vCPUs (AMD EPYC).", "r²SCAN+rVV10 points that relax a cluster, with the search for lower states, in the DFT code (74 atoms): 1,700 s on 16 vCPUs (AMD EPYC).", "RPBE points that relax a cluster, with the search for lower states (first steps chosen on PET-MAD-S v1.6.0, corrected to them), in the DFT code, 2 runs (74 atoms): 352 to 688 s each on 16 vCPUs (AMD EPYC, Intel Xeon).", "PBEsol points that relax a cluster, with the search for lower states (first steps chosen on PET-MAD-S v1.6.0, corrected to them), in the DFT code, 2 runs (74 atoms): 287 to 423 s each on 16 vCPUs (AMD EPYC).", "r²SCAN+rVV10 single points of a cluster lifted off its slab, with the search for lower states, in the DFT code, 2 runs (6 atoms): 221 to 329 s each on 8 vCPUs (Intel Xeon)."]}